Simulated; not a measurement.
{"formula": "Ti5Sb3P", "space_group": "P6_3/mcm", "property": "Bader charges", "method": {"name": "r²SCAN, with Bader's analysis of the density", "program": "our DFT code", "known_error": "In our tests on over 100 crystals, our DFT code's and VASP's mean charges of an element differed by 0.01 e in the median, and by about 0.3 e at most, in perchlorates, where our DFT code's match a calculation with all the electrons."}, "notes": ["Sites are numbered by element in the order of the structure's list, and are given only where an element's atoms differ by 0.05 e or more.", "A Bader charge is not an oxidation state: in a salt it's usually smaller, and in an alloy it also counts how the atoms share the space.", "Our own script averages the atoms' charges, and gives any maximum of the density on a bond between two like atoms of a non-metal or metalloid to those atoms.", "Electrons between the atoms, as in an electride, count as an atom's unless the density has a maximum there.", "The values leave out spin–orbit coupling."], "values": {"mean_charges_e": {"Ti": 1.16, "Sb": -1.45, "P": -1.46}, "charges_of_unlike_sites_e": {"Ti1": 1.02, "Ti2": 1.26}, "mean_basin_volumes_Å3": {"Ti": 11.4, "Sb": 27.5, "P": 19.0}}, "structure": {"cell": {"a": 8.108, "c": 5.571}, "sites": [["Ti", "4d", "1/3", "2/3", 0], ["Ti", "6g", 0.2521, 0, 0.25], ["Sb", "6g", 0.6008, 0, 0.25], ["P", "2b", 0, 0, 0]], "relaxed_in": "r²SCAN", "starting_structure": "a guess, made by putting other elements into another crystal's structure, and relaxing or resizing it with learned potentials"}, "ground_state": {"method": "r²SCAN", "program": "our DFT code", "energy_above_hull_meV_per_atom": 50, "magnetic_order": "none"}, "run_times": {"this_property": ["Our DFT code, r²SCAN single point with Bader charges (18 atoms, 324 k-points): 81 s on 4 vCPUs (Intel Xeon)."]}}